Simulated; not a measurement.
{"series": "Adsorption of light diatomic gases on amorphous HfO₂ with 6.7 OH per nm²", "what_changes": "the molecule", "about": "These values are gathered from the members' own records, and the series may have further members that aren't given here. A pair of members is compared in the methods that have both. The methods disagree on it if two put it in opposite orders, each by more than any stated margin, and it's otherwise too close to tell if one is within that margin. Signs are counted likewise. A percentage is null where the mean size is within the margin. Agreement between methods doesn't show that they're right.", "quantities": [{"quantity": "adsorption energy, in eV", "methods_and_checks": ["Plane-wave PAW DFT, with one adsorbate in a periodic slab's cell. A learned potential proposed the poses, r²SCAN+rVV10 relaxed the best, and the other functionals took its lowest structure, which they relaxed again on metals and left as it was elsewhere, so another form may be lower in them. Each value is for the lowest structure found in which the adsorbate stays whole, counted from the clean slab and the free adsorbate, and is negative for binding. A member that reacted in every start, or in effect in its lowest structure, is missing. Reactions weren't searched for and no barrier was calculated, so a member with no remark on a lower product may be only metastable too. Members can also differ in their cell, as each one's coverage shows, and unlike surfaces in their slab's thickness and in how fully they're ended."], "members": [{"member": "H2", "note": "0.8 per nm²; no bond to the surface, reaching below the outermost atoms; its class is unchecked against measurements", "r²SCAN+rVV10": -0.13, "rev-vdW-DF2": -0.1, "RPBE-D3": -0.13, "HSE06-D3": -0.15, "ωB97M-V": -0.15}, {"member": "N2", "note": "0.8 per nm²; N bonded to the surface's Hf at 2.72 Å, reaching below the outermost atoms; its class is unchecked against measurements", "r²SCAN+rVV10": -0.31, "rev-vdW-DF2": -0.24, "RPBE-D3": -0.22, "HSE06-D3": -0.3, "ωB97M-V": -0.31}, {"member": "CO", "note": "0.8 per nm²; C bonded to the surface's Hf at 2.58 Å, reaching below the outermost atoms; its class is unchecked against measurements", "r²SCAN+rVV10": -0.48, "rev-vdW-DF2": -0.4, "RPBE-D3": -0.32, "HSE06-D3": -0.44, "ωB97M-V": -0.43}, {"member": "NO", "note": "0.8 per nm²; N bonded to the surface's Hf at 2.65 Å, reaching below the outermost atoms; its class is unchecked against measurements", "r²SCAN+rVV10": -0.45, "rev-vdW-DF2": -0.37, "RPBE-D3": -0.28, "HSE06-D3": -0.33, "ωB97M-V": -0.36}, {"member": "O2", "note": "0.8 per nm²; O partly bonded to the surface's Hf at 2.95 Å, reaching below the outermost atoms; its class is unchecked against measurements", "r²SCAN+rVV10": -0.28, "rev-vdW-DF2": -0.2, "RPBE-D3": -0.16, "HSE06-D3": -0.21, "ωB97M-V": -0.27}], "agreement": {"margin": 0.05, "all methods": {"on_each_member's_sign": {"agree": 5, "disagree": 0}, "on_each_pair's_order": {"agree": 6, "disagree": 0, "too_close_to_tell": 4}}, "rev-vdW-DF2 against r²SCAN+rVV10": {"on_each_member's_sign": {"agree": 5, "disagree": 0}, "on_each_pair's_order": {"agree": 8, "disagree": 0, "too_close_to_tell": 2}, "mean_difference": 0.068, "mean_absolute_difference_as_percent_of_the_mean_size": 20.6, "mean_absolute_difference_in_changes_between_members_as_percent_of_their_mean_size": 12.6}, "RPBE-D3 against r²SCAN+rVV10": {"on_each_member's_sign": {"agree": 5, "disagree": 0}, "on_each_pair's_order": {"agree": 7, "disagree": 0, "too_close_to_tell": 3}, "mean_difference": 0.108, "mean_absolute_difference_as_percent_of_the_mean_size": 32.7, "mean_absolute_difference_in_changes_between_members_as_percent_of_their_mean_size": 47.1}, "HSE06-D3 against r²SCAN+rVV10": {"on_each_member's_sign": {"agree": 5, "disagree": 0}, "on_each_pair's_order": {"agree": 7, "disagree": 0, "too_close_to_tell": 3}, "mean_difference": 0.044, "mean_absolute_difference_as_percent_of_the_mean_size": 15.8, "mean_absolute_difference_in_changes_between_members_as_percent_of_their_mean_size": 39.1}, "ωB97M-V against r²SCAN+rVV10": {"on_each_member's_sign": {"agree": 5, "disagree": 0}, "on_each_pair's_order": {"agree": 7, "disagree": 0, "too_close_to_tell": 3}, "mean_difference": 0.026, "mean_absolute_difference_as_percent_of_the_mean_size": 10.3, "mean_absolute_difference_in_changes_between_members_as_percent_of_their_mean_size": 31.0}}}]}